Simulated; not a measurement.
{"material": "Pnma GdGaO₃(100) on Fm-3m CeO₂(110)", "family": "junctions of semiconductors and insulators", "design": {"substrate": "CeO2", "film": "GdGaO3", "fit": 1}, "method": "One abrupt interface between two stoichiometric slabs in vacuum, at 0 K, with the film strained to the substrate. Indices are on the axes of each space group's standard setting. Each crystal was relaxed beforehand in r²SCAN+rVV10 in VASP. The learned potential PET-MAD ranked its faces and endings, and with D3 chose the arrangement, and but for magnetic metals and some other magnets set the film's thinning and inner displacements and each slab's far face, which DFT holds as they are. r²SCAN+rVV10 in our DFT code (PAW, 480 eV, dipole correction) relaxed up to 6 Å on each side of the interface, and the same atoms of each slab alone, for up to three pairs of endings. The values are those of the pair with the highest work of separation less the cost of its two cuts, which is the potential's less what the bare slabs gain in DFT. Band edges are those of the unstrained bulk crystals in HSE06, plus any spin–orbit shift from r²SCAN in VASP, lined up by the atoms' potentials in each slab's middle, and followed to the interface along any field there.", "check_against_measurements": {"summary": "The valence offsets were compared with published measurements on 103 pairs, whatever face was measured, and the conduction offsets on 40, many of them derived from measured gaps. They were 0.91 and 0.93 eV off (root mean square). Half of the valence offsets were within 0.38 eV, but 19 missed by over 1 eV, and the worst by 3.9 eV. Sorted afterwards, those with a face that is said to be made neutral by a partly filled plane, or with a warning of a field, did no better than predicting no change, and those with a gap of over 6 eV were about 1.2 eV off. The work and the dipole are unchecked. About a fifth of the library was added after this comparison: most of its magnets, ordered alloys and semimetals, every crystal of over 24 atoms, and those with Pr, Nd or a noble gas.", "properties": {"valence offset": {"bar": "missed, with a mean error in a change of 0.92 eV, against a bar of 0.35 and 1.76 for predicting no change", "least_change_taken_as_resolved": "0.95 eV"}, "conduction offset": {"bar": "missed, with a mean error in a change of 0.70 eV, against a bar of 0.35 and 1.42 for predicting no change", "least_change_taken_as_resolved": "0.95 eV"}}}, "known_limit": "Where our DFT code holds a lanthanide's 4f shell in the core, it uses pslibrary's PAW files with an added f projector. That projector was set by agreement with VASP, so a repeat in VASP isn't wholly independent.", "warnings": ["The 4f electrons of Gd are held in the core, as for a trivalent atom, by pslibrary's PAW files with an added f projector that was set by agreement with VASP.", "Nothing tests how far the two crystals would react in time, or whether this interface could be grown. Other faces, endings or oxygen contents can give very different values."], "substrate": {"formula": "CeO2", "space_group": "Fm-3m", "lattice_lengths_A": [5.422, 5.422, 5.422], "face": "(110)", "cells_in_the_ending": 1, "outer_planes_before_relaxing": "CeO₂, CeO₂ at 1.9 Å", "on_the_relaxed_bare_face": "each element's outermost atom lies at a depth of 0.0 Å for O and 0.1 Å for Ce", "hse06_gap_eV": 3.48, "r2scan_rvv10_gap_without_spin_orbit_coupling_eV": 2.23, "spin_orbit_coupling_included": true, "bare_ionisation_energy_eV": 6.05, "bare_electron_affinity_eV": 2.57}, "film": {"formula": "GdGaO3", "space_group": "Pnma", "lattice_lengths_A": [5.528, 7.578, 5.285], "face": "(100)", "cells_in_the_ending": 1, "outer_planes_before_relaxing": "O₂, GdO at 0.8 Å, Ga₂O at 1.2 Å, Gd at 1.5 Å", "on_the_relaxed_bare_face": "each element's outermost atom lies at a depth of 0.0 Å for O, 0.7 Å for Gd and 0.9 Å for Ga", "note": "The lattice lengths are the unstrained crystal's, and the bare levels the strained film's.", "hse06_gap_eV": 5.82, "r2scan_rvv10_gap_without_spin_orbit_coupling_eV": 4.77, "spin_orbit_coupling_included": true, "bare_ionisation_energy_eV": 7.96, "bare_electron_affinity_eV": 2.14}, "fit": "1 cell of GdGaO₃(100) on 2 of CeO₂(110), with [001] along [001], in 41.6 Å² and 130 atoms; the film is strained by +2.6% and +1.2% in the plane and −1.4% along its normal", "values": {"valence_offset_eV": -1.2, "conduction_offset_eV": 1.15, "work_of_separation_J_per_m2": 1.59, "shortest_distance_across_A": 2.2, "interface_dipole_eV": 0.72, "alignment": "straddling (type I), with the lower conduction edge in CeO₂ and the higher valence edge in CeO₂"}, "standard_errors": {}, "definitions": {"valence_offset_eV": "The film's valence edge less the substrate's.", "conduction_offset_eV": "The film's conduction edge less the substrate's.", "work_of_separation_J_per_m2": "The energy to part the interface into two relaxed slabs, with the film still strained.", "shortest_distance_across_A": "The shortest distance between an atom of the substrate and one of the film.", "interface_dipole_eV": "How far joining raises the film's levels against the substrate's, from where a common vacuum level puts them."}, "search": ["the learned potential PET-MAD, with D3's dispersion, relaxed 32 placings, and has a work of separation of 1.73 J/m² for this one", "CeO₂ ends, before relaxing and in one cell of its face, in CeO₂, CeO₂ at 1.9 Å", "GdGaO₃ ends, before relaxing and in one cell of its face, in O₂, GdO at 0.8 Å, Ga₂O at 1.2 Å, Gd at 1.5 Å", "the potential has no spin, and was given Y in place of Gd"], "other_endings": [], "bonding": "shortest distance across 2.20 Å (Gd–O, the film's atom first); contacts within 1.17 times their covalent radii and 0.7 Å of both atoms' shortest: Gd–O 2.4 per nm² at 2.20 Å, O–Ce 4.8 per nm² at 2.32 Å", "structure": {"cell_A": [[0.0, 5.422, 0.0], [-7.668, 0.0, 0.0], [0.0, 0.0, 50.4]], "symbols": "Ce O O Ce O O Ce O O Ce O O Ce O O Ce O O Ce O O Ce O O Ce O O Ce O O Ce O O Ce O O Ce O O Ce O O Ce O O Ce O O Ce O O Ce O O Ce O O Ce O O O O Gd O Ga Ga O Gd O O O O Gd O Ga Ga O Gd O O O O Gd O Ga Ga O Gd O O O O Gd O Ga Ga O Gd O O O O Gd O Ga Ga O Gd O O O O Gd O Ga Ga O Gd O O O O Gd O Ga Ga O Gd O O", "substrate_atoms": 60, "positions_from_the_learned_potential_A": [[-1.92, 2.71, 6.64], [-3.84, 3.99, 6.51], [-7.67, 1.42, 6.51], [-3.83, 5.42, 8.27], [-1.91, 1.36, 8.38], [-1.92, 4.06, 8.38], [-1.92, 2.71, 10.34], [-3.84, 4.06, 10.3], [-3.83, 1.35, 10.3], [-0.0, 0.0, 12.21], [-1.92, 1.36, 12.21], [-1.92, 4.07, 12.21], [-1.92, 2.71, 14.12], [-0.0, 4.07, 14.12], [-3.83, 1.36, 14.12], [-3.83, 0.0, 16.04], [-1.92, 1.36, 16.04], [-1.92, 4.07, 16.04], [-1.92, 2.71, 17.96], [-3.83, 4.07, 17.96], [-0.0, 1.36, 17.96], [-3.83, 5.42, 19.83], [-1.92, 1.37, 19.85], [-1.92, 4.08, 19.88], [-1.91, 2.76, 21.85], [-3.86, 4.03, 21.72], [-3.76, 1.34, 21.82], [-3.89, 5.38, 23.57], [-1.92, 1.28, 24.16], [-1.91, 4.1, 23.55], [-5.75, 2.71, 6.64], [-0.01, 3.99, 6.51], [-3.83, 1.42, 6.51], [-7.67, 5.42, 8.27], [-5.75, 1.36, 8.38], [-5.75, 4.06, 8.38], [-5.75, 2.71, 10.34], [-0.0, 4.06, 10.3], [-7.67, 1.35, 10.3], [-3.83, 0.0, 12.21], [-5.75, 1.36, 12.21], [-5.75, 4.07, 12.21], [-5.75, 2.71, 14.12], [-3.83, 4.07, 14.12], [0.0, 1.36, 14.12], [0.0, 0.0, 16.04], [-5.75, 1.36, 16.04], [-5.75, 4.07, 16.04], [-5.75, 2.71, 17.96], [0.0, 4.07, 17.96], [-3.83, 1.36, 17.96], [-0.0, 5.42, 19.83], [-5.75, 1.35, 19.9], [-5.75, 4.07, 19.83], [-5.75, 2.69, 21.85], [-7.64, 4.03, 21.71], [-0.07, 1.34, 21.82], [-7.6, 5.37, 23.56], [-5.75, 1.28, 23.67], [-5.75, 4.08, 23.59], [-0.14, 2.12, 43.89], [-3.69, 2.12, 43.89], [-5.75, 1.39, 43.19], [-1.92, 4.47, 43.29], [-3.7, 3.76, 42.96], [-0.14, 3.76, 42.96], [-5.75, 3.55, 42.92], [-1.92, 1.21, 42.87], [-7.27, 0.05, 42.01], [-4.23, 0.05, 42.0], [-0.41, 2.85, 41.31], [-3.43, 2.85, 41.31], [-5.75, 4.05, 40.68], [-1.91, 0.6, 40.56], [-3.8, 1.18, 40.36], [-0.03, 1.18, 40.36], [-5.75, 1.74, 40.27], [-1.92, 3.83, 39.98], [-7.24, 5.03, 39.22], [-4.27, 5.02, 39.22], [-0.42, 2.3, 38.73], [-3.4, 2.27, 38.73], [-5.75, 1.11, 37.93], [-1.94, 4.48, 37.79], [-3.83, 3.9, 37.62], [-7.67, 3.9, 37.62], [-5.73, 3.33, 37.45], [-1.92, 1.28, 37.31], [-7.24, 0.09, 36.51], [-4.27, 0.12, 36.5], [-0.43, 2.83, 36.01], [-3.41, 2.8, 36.0], [-5.75, 3.99, 35.21], [-1.89, 0.62, 35.06], [-3.83, 1.19, 34.89], [-7.67, 1.19, 34.89], [-5.77, 1.77, 34.72], [-1.91, 3.81, 34.58], [-7.23, 4.98, 33.78], [-4.26, 5.01, 33.78], [-0.42, 2.3, 33.28], [-3.4, 2.27, 33.28], [-5.75, 1.11, 32.48], [-1.94, 4.48, 32.34], [-3.83, 3.9, 32.17], [-7.67, 3.9, 32.17], [-5.73, 3.33, 32.0], [-1.92, 1.28, 31.86], [-7.24, 0.09, 31.06], [-4.27, 0.12, 31.05], [-0.41, 2.79, 30.53], [-3.41, 2.8, 30.53], [-5.75, 3.96, 29.82], [-1.92, 0.65, 29.6], [-3.85, 1.19, 29.42], [-7.66, 1.19, 29.42], [-5.75, 1.75, 29.2], [-1.91, 3.83, 29.14], [-7.28, 4.92, 28.49], [-4.22, 4.93, 28.49], [-0.38, 2.23, 27.7], [-3.45, 2.23, 27.69], [-5.75, 1.18, 26.92], [-1.92, 4.3, 26.92], [-3.94, 3.95, 26.9], [-7.56, 3.95, 26.9], [-5.75, 3.32, 26.61], [-1.92, 1.07, 26.34], [-7.46, 0.11, 25.85], [-4.04, 0.11, 25.85]], "relaxed_positions_A": [[-1.92, 2.71, 6.64], [-3.84, 3.99, 6.51], [-7.67, 1.42, 6.51], [-3.83, 5.42, 8.27], [-1.91, 1.36, 8.38], [-1.92, 4.06, 8.38], [-1.92, 2.71, 10.34], [-3.84, 4.06, 10.3], [-3.83, 1.35, 10.3], [0.0, 0.0, 12.21], [-1.92, 1.36, 12.21], [-1.92, 4.07, 12.21], [-1.92, 2.71, 14.12], [0.0, 4.07, 14.12], [-3.83, 1.36, 14.12], [-3.83, 0.0, 16.04], [-1.92, 1.36, 16.04], [-1.92, 4.07, 16.04], [-1.92, 2.71, 17.96], [-3.83, 4.07, 17.96], [0.0, 1.36, 17.96], [-3.83, 5.42, 19.85], [-1.92, 1.37, 19.86], [-1.92, 4.08, 19.88], [-1.92, 2.76, 21.83], [-3.85, 4.04, 21.73], [-3.76, 1.34, 21.83], [-3.89, 5.38, 23.58], [-1.92, 1.3, 24.2], [-1.92, 4.13, 23.57], [-5.75, 2.71, 6.64], [-0.01, 3.99, 6.51], [-3.83, 1.42, 6.51], [-7.67, 5.42, 8.27], [-5.75, 1.36, 8.38], [-5.75, 4.06, 8.38], [-5.75, 2.71, 10.34], [-0.0, 4.06, 10.3], [-7.67, 1.35, 10.3], [-3.83, 0.0, 12.21], [-5.75, 1.36, 12.21], [-5.75, 4.07, 12.21], [-5.75, 2.71, 14.12], [-3.83, 4.07, 14.12], [0.0, 1.36, 14.12], [0.0, 0.0, 16.04], [-5.75, 1.36, 16.04], [-5.75, 4.07, 16.04], [-5.75, 2.71, 17.96], [0.0, 4.07, 17.96], [-3.83, 1.36, 17.96], [-0.0, 5.42, 19.85], [-5.75, 1.35, 19.91], [-5.75, 4.07, 19.84], [-5.75, 2.7, 21.85], [-7.65, 4.04, 21.73], [-0.08, 1.34, 21.83], [-7.62, 5.38, 23.58], [-5.75, 1.28, 23.69], [-5.75, 4.09, 23.6], [-0.14, 2.08, 43.97], [-3.69, 2.07, 43.96], [-5.75, 1.35, 43.26], [-1.92, 4.42, 43.37], [-3.7, 3.72, 43.03], [-0.14, 3.72, 43.04], [-5.75, 3.51, 42.99], [-1.92, 1.17, 42.94], [-7.27, 0.01, 42.08], [-4.23, 0.01, 42.08], [-0.41, 2.81, 41.38], [-3.43, 2.81, 41.38], [-5.76, 4.01, 40.75], [-1.91, 0.56, 40.63], [-3.8, 1.13, 40.43], [-0.03, 1.14, 40.43], [-5.75, 1.7, 40.34], [-1.92, 3.79, 40.06], [-7.24, 4.98, 39.29], [-4.27, 4.98, 39.29], [-0.42, 2.26, 38.8], [-3.4, 2.22, 38.81], [-5.75, 1.07, 38.01], [-1.94, 4.44, 37.86], [-3.83, 3.86, 37.69], [-7.67, 3.86, 37.69], [-5.73, 3.29, 37.52], [-1.92, 1.24, 37.38], [-7.24, 0.04, 36.59], [-4.27, 0.08, 36.58], [-0.43, 2.79, 36.08], [-3.41, 2.75, 36.08], [-5.75, 3.95, 35.28], [-1.89, 0.57, 35.14], [-3.83, 1.15, 34.97], [-7.67, 1.15, 34.97], [-5.77, 1.72, 34.8], [-1.91, 3.77, 34.66], [-7.24, 4.94, 33.85], [-4.26, 4.97, 33.86], [-0.42, 2.26, 33.35], [-3.4, 2.22, 33.36], [-5.75, 1.07, 32.55], [-1.94, 4.44, 32.41], [-3.83, 3.86, 32.24], [-7.67, 3.86, 32.24], [-5.73, 3.29, 32.07], [-1.92, 1.24, 31.93], [-7.24, 0.04, 31.14], [-4.27, 0.08, 31.13], [-0.4, 2.76, 30.62], [-3.43, 2.77, 30.61], [-5.75, 3.93, 29.86], [-1.92, 0.64, 29.65], [-3.85, 1.17, 29.5], [-7.66, 1.16, 29.5], [-5.75, 1.69, 29.3], [-1.91, 3.79, 29.2], [-7.3, 4.93, 28.53], [-4.2, 4.93, 28.53], [-0.37, 2.24, 27.79], [-3.47, 2.24, 27.79], [-5.75, 1.13, 27.0], [-1.92, 4.24, 26.93], [-3.93, 3.94, 26.94], [-7.57, 3.93, 26.94], [-5.75, 3.33, 26.71], [-1.92, 1.06, 26.38], [-7.47, 0.08, 25.89], [-4.03, 0.08, 25.89]], "largest_force_eV_per_A": 0.044}, "run_times": ["structure search with the learned potential PET-MAD and D3 (130 atoms): 530 s on 16 vCPUs (Intel Xeon).", "r²SCAN+rVV10 potentials and edges of a bulk crystal in our DFT code, 2 runs (3 to 20 atoms): 6 to 14 s each on 16 vCPUs (AMD EPYC).", "HSE06 band edges of a bulk crystal in our DFT code (3 atoms): 74 s on 16 vCPUs (AMD EPYC).", "HSE06 band edges of a bulk crystal in our DFT code (20 atoms): 21 s on 60 vCPUs (AMD EPYC).", "r²SCAN+rVV10 relaxation of a slab in our DFT code, 3 runs (60 to 130 atoms): 239 to 3,011 s each on 16 vCPUs (AMD EPYC).", "r²SCAN+rVV10 single point of a slab in our DFT code, 3 runs (60 to 130 atoms): 70 to 3,195 s each on 16 vCPUs (AMD EPYC, Intel Xeon)."]}